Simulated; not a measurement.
{"series": "Adsorption of aldehydes and ketones on Ru(0001), with a full layer of H in fcc hollows", "what_changes": "the groups on the carbonyl", "about": "These values are gathered from the members' own records, and the series may have further members that aren't given here. A pair of members is compared in the methods that have both. The methods disagree on it if two put it in opposite orders, each by more than any stated margin, and it's otherwise too close to tell if one is within that margin. Signs are counted likewise. A percentage is null where the mean size is within the margin. Agreement between methods doesn't show that they're right.", "quantities": [{"quantity": "adsorption energy, in eV", "methods_and_checks": ["Plane-wave PAW DFT, with one adsorbate in a periodic slab's cell. A learned potential proposed the poses, r²SCAN+rVV10 relaxed the best, and the other functionals took its lowest structure, which they relaxed again on metals and left as it was elsewhere, so another form may be lower in them. Each value is for the lowest structure found in which the adsorbate stays whole, counted from the clean slab and the free adsorbate, and is negative for binding. A member that reacted in every start, or in effect in its lowest structure, is missing. Reactions weren't searched for and no barrier was calculated, so a member with no remark on a lower product may be only metastable too. Members can also differ in their cell, as each one's coverage shows, and unlike surfaces in their slab's thickness and in how fully they're ended."], "members": [{"member": "HCHO", "note": "1.0 per nm²; no bond to the surface; the search also met a lower product of a reaction, at -1.29 eV in r²SCAN+rVV10; its class is unchecked against measurements", "r²SCAN+rVV10": -0.24, "rev-vdW-DF2": -0.19, "vdW-DF2": -0.19}, {"member": "MeCHO", "note": "1.0 per nm²; no bond to the surface; the search also met a lower product of a reaction, at -1.09 eV in r²SCAN+rVV10; its class is unchecked against measurements", "r²SCAN+rVV10": -0.31, "rev-vdW-DF2": -0.25, "vdW-DF2": -0.25}, {"member": "acetone", "note": "1.0 per nm²; no bond to the surface; the search also met a lower product of a reaction, at -0.99 eV in r²SCAN+rVV10; its class is unchecked against measurements", "r²SCAN+rVV10": -0.41, "rev-vdW-DF2": -0.34, "vdW-DF2": -0.34}, {"member": "butanal", "note": "1.0 per nm²; no bond to the surface; the search also met a lower product of a reaction, at -1.18 eV in r²SCAN+rVV10; its class is unchecked against measurements", "r²SCAN+rVV10": -0.5, "rev-vdW-DF2": -0.42, "vdW-DF2": -0.41}, {"member": "benzaldehyde", "note": "1.0 per nm²; no bond to the surface; its class is unchecked against measurements", "r²SCAN+rVV10": -0.71, "rev-vdW-DF2": -0.58, "vdW-DF2": -0.55}], "agreement": {"margin": 0.05, "all methods": {"on_each_member's_sign": {"agree": 5, "disagree": 0}, "on_each_pair's_order": {"agree": 10, "disagree": 0}}, "rev-vdW-DF2 against r²SCAN+rVV10": {"on_each_member's_sign": {"agree": 5, "disagree": 0}, "on_each_pair's_order": {"agree": 10, "disagree": 0}, "mean_difference": 0.078, "mean_absolute_difference_as_percent_of_the_mean_size": 18.0, "mean_absolute_difference_in_changes_between_members_as_percent_of_their_mean_size": 15.9}, "vdW-DF2 against r²SCAN+rVV10": {"on_each_member's_sign": {"agree": 5, "disagree": 0}, "on_each_pair's_order": {"agree": 10, "disagree": 0}, "mean_difference": 0.086, "mean_absolute_difference_as_percent_of_the_mean_size": 19.8, "mean_absolute_difference_in_changes_between_members_as_percent_of_their_mean_size": 22.1}}}]}